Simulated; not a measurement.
{"series": "Ideal strengths of corundum-type Al2O3", "what_changes": "the load", "about": "These values are gathered from the members' own records, and the series may have further members that aren't given here. A pair of members is compared in the methods that have both. The methods disagree on it if two put it in opposite orders, each by more than any stated margin, and it's otherwise too close to tell if one is within that margin. Signs are counted likewise. A percentage is null where the mean size is within the margin. Agreement between methods doesn't show that they're right.", "quantities": [{"quantity": "the peak stress, in GPa", "methods_and_checks": [{"for": ["tension along [0 0 0 1]", "tension along [1 0 -1 -1]", "tension along [1 0 -1 0]", "tension along [1 0 -1 1]", "tension along [2 -1 -1 0]", "tension along [2 -1 -1 3]"], "about": "The ideal strength is the first peak of the true stress against the engineering strain, along a path that keeps the cell's periodicity and the symmetry that the load leaves. It is an upper bound for a crystal with no defects, and real ones usually fail far below it. Each functional followed its own path in VASP 6.6.1 (a patched build), but any value of HSE06's is an estimate from a single point. On the cases calculated so far, the main method missed its check against published measurements, most of them taken from abstracts or at second hand: the limit in tension should be at least the strength of the best whiskers, nanowires and sheets, and was 2.4 times that at the median of 31 axes. But it was over 10% below in 5, mostly fcc metals along [1 1 0], whose measurements are themselves doubtful. Over all, the order was right in 84% of the pairs whose measurements differ by over 30%."}, {"for": ["compression along [0 0 0 1]", "compression along [1 0 -1 0]", "compression along [2 -1 -1 0]", "uniaxial strain normal to (0 0 0 1)", "uniaxial strain normal to (1 0 -1 0)", "uniaxial strain normal to (1 1 -2 0)", "biaxial tension in (0 0 0 1)", "biaxial tension in (1 0 -1 0)", "biaxial tension in (1 1 -2 0)", "hydrostatic tension"], "about": "The ideal strength is the first peak of the true stress against the engineering strain, along a path that keeps the cell's periodicity and the symmetry that the load leaves. It is an upper bound for a crystal with no defects, and real ones usually fail far below it. Each functional followed its own path in VASP 6.6.1 (a patched build), but any value of HSE06's is an estimate from a single point. Values of this sort haven't been checked against measurements."}, {"for": ["shear on (0 0 0 1) along [-1 1 0 0]", "shear on (0 0 0 1) along [1 -1 0 0]", "shear on (0 0 0 1) along [2 -1 -1 0]", "shear on (0 1 -1 2) along [0 -1 1 1]", "shear on (0 1 -1 2) along [0 1 -1 -1]", "shear on (1 1 -2 0) along [1 -1 0 0]"], "about": "The ideal strength is the first peak of the true stress against the engineering strain, along a path that keeps the cell's periodicity and the symmetry that the load leaves. It is an upper bound for a crystal with no defects, and real ones usually fail far below it. Each functional followed its own path in VASP 6.6.1 (a patched build), but any value of HSE06's is an estimate from a single point. On the cases calculated so far, the main method missed its check against published measurements, most of them taken from abstracts or at second hand: a crystal's lowest limit in shear differed from the stress at an indenter's first pop-in by 38% (1.9 GPa) at the median of 22 crystals, and was the higher in 12, and the order was right in 83% of the pairs whose measurements differ by over 30%."}], "members": [{"member": "tension along [0 0 0 1]", "note": "In r²SCAN the path becomes unstable at about 13.9% strain and 56.9 GPa, which is 85% of its highest stress, by a long elastic wave that runs along about (0.5, 0.9, 0) in x, y and z and moves the atoms along (-0.3, 0.2, 1). Beyond that the crystal would leave this path. It may fail there, or turn into a less symmetric form that carries more, which wasn't followed.", "r2SCAN": 67.3, "PBEsol": 63.6, "RPBE": 53.2, "HSE06": 66.3}, {"member": "tension along [1 0 -1 -1]", "r2SCAN": 20.6, "PBEsol": 20.0, "RPBE": 15.4, "HSE06": 20.0}, {"member": "tension along [1 0 -1 0]", "r2SCAN": 29.7, "PBEsol": 28.5, "RPBE": 22.4, "HSE06": 28.7}, {"member": "tension along [1 0 -1 1]", "r2SCAN": 31.8, "PBEsol": 31.2, "RPBE": 23.9, "HSE06": 30.7}, {"member": "tension along [2 -1 -1 0]", "note": "In r²SCAN the path becomes unstable at about 13.0% strain and 40.0 GPa, which is 95% of its highest stress, by a soft phonon at Γ. Beyond that the crystal would leave this path. It may fail there, or turn into a less symmetric form that carries more, which wasn't followed.", "r2SCAN": 42.2, "PBEsol": 39.3, "RPBE": 32.7, "HSE06": 41.0}, {"member": "tension along [2 -1 -1 3]", "r2SCAN": 26.9, "PBEsol": 26.1, "RPBE": 20.3, "HSE06": 26.1}, {"member": "compression along [0 0 0 1]", "note": "In r²SCAN the path becomes unstable at very roughly 22.9% strain and 113.7 GPa, which is 71% of its highest stress, by a long elastic wave that runs along about (0, 0.6, 0.8) in x, y and z and moves the atoms along (1, 0, 0). The tests place it only between 108.7 and 119.4 GPa. Beyond that the crystal would leave this path. It may fail there, or turn into a less symmetric form that carries more, which wasn't followed. In r²SCAN there is no peak. The stress hadn't clearly fallen at a strain of 30.0%, where the path was ended. Its highest was 159.4 GPa. In PBEsol there is no peak. The stress hadn't clearly fallen at a strain of 30.0%, where the path was ended. Its highest was 143.7 GPa. In RPBE there is no peak. The stress hadn't clearly fallen at a strain of 30.0%, where the path was ended. Its highest was 138.1 GPa."}, {"member": "compression along [1 0 -1 0]", "note": "In r²SCAN the path becomes unstable at about 18.5% strain and 122.8 GPa, which is 62% of its highest stress, by a long elastic wave that runs along about (0, 0.2, 1) in x, y and z and moves the atoms along (1, 0, 0). Beyond that the crystal would leave this path. It may fail there, or turn into a less symmetric form that carries more, which wasn't followed.", "r2SCAN": 198.9, "PBEsol": 176.3, "RPBE": 161.4, "HSE06": 194.0}, {"member": "compression along [2 -1 -1 0]", "r2SCAN": 45.2, "PBEsol": 41.7, "RPBE": 35.0, "HSE06": 43.8}, {"member": "shear on (0 0 0 1) along [-1 1 0 0]", "note": "In r²SCAN the path becomes unstable at about 19.5% strain and 22.8 GPa, which is 98% of its highest stress, by a soft phonon at Γ. Beyond that the crystal would leave this path. It may fail there, or turn into a less symmetric form that carries more, which wasn't followed.", "r2SCAN": 23.4, "PBEsol": 22.9, "RPBE": 17.4, "HSE06": 22.6}, {"member": "shear on (0 0 0 1) along [1 -1 0 0]", "r2SCAN": 17.6, "PBEsol": 17.3, "RPBE": 12.9, "HSE06": 17.0}, {"member": "shear on (0 0 0 1) along [2 -1 -1 0]", "r2SCAN": 19.2, "PBEsol": 18.8, "RPBE": 14.1, "HSE06": 18.6}, {"member": "shear on (0 1 -1 2) along [0 -1 1 1]", "r2SCAN": 31.1, "PBEsol": 29.5, "RPBE": 23.1, "HSE06": 29.9}, {"member": "shear on (0 1 -1 2) along [0 1 -1 -1]", "r2SCAN": 38.9, "PBEsol": 35.6, "RPBE": 32.1, "HSE06": 38.1}, {"member": "shear on (1 1 -2 0) along [1 -1 0 0]", "note": "In r²SCAN the path becomes unstable at about 17.1% strain and 20.4 GPa, which is 99% of its highest stress, by a long elastic wave that runs along about (-0.1, 0.5, 0.9) in x, y and z and moves the atoms along (0.9, 0.4, 0.2). Beyond that the crystal would leave this path. It may fail there, or turn into a less symmetric form that carries more, which wasn't followed.", "r2SCAN": 20.5, "PBEsol": 19.4, "RPBE": 15.7, "HSE06": 19.9}, {"member": "uniaxial strain normal to (0 0 0 1)", "note": "In r²SCAN the path becomes unstable at about 13.2% strain and 53.4 GPa, which is 84% of its highest stress, by a long elastic wave that runs along about (1, 0, 0) in x, y and z and moves the atoms along (0, 0.3, -1). Beyond that the crystal would leave this path. It may fail there, or turn into a less symmetric form that carries more, which wasn't followed.", "r2SCAN": 63.4, "PBEsol": 59.8, "RPBE": 50.3, "HSE06": 62.6}, {"member": "uniaxial strain normal to (1 0 -1 0)", "r2SCAN": 38.5, "PBEsol": 36.8, "RPBE": 30.0, "HSE06": 37.6}, {"member": "uniaxial strain normal to (1 1 -2 0)", "note": "In r²SCAN the path becomes unstable at very roughly 12.2% strain and 40.6 GPa, which is 95% of its highest stress, by a long elastic wave that runs along about (0.8, 0.6, 0) in x, y and z and moves the atoms along (0, 0, 1), or else by a phonon at Γ, which is imaginary in the same test. The tests place it only between 40.4 and 42.7 GPa. Beyond that the crystal would leave this path. It may fail there, or turn into a less symmetric form that carries more, which wasn't followed.", "r2SCAN": 42.7, "PBEsol": 40.1, "RPBE": 33.6, "HSE06": 41.8}, {"member": "biaxial tension in (0 0 0 1)", "note": "In r²SCAN the path becomes unstable at about 14.8% strain and 53.2 GPa, which is 96% of its highest stress, by a long elastic wave that runs along about (0, -1, 0.3) in x, y and z and moves the atoms along (1, 0, 0). Beyond that the crystal would leave this path. It may fail there, or turn into a less symmetric form that carries more, which wasn't followed.", "r2SCAN": 55.4, "PBEsol": 51.7, "RPBE": 45.5, "HSE06": 55.5}, {"member": "biaxial tension in (1 0 -1 0)", "note": "In r²SCAN the path becomes unstable at very roughly 8.0% strain and 31.9 GPa, which is 92% of its highest stress, by a long elastic wave that runs along about (0, 0.8, 0.5) in x, y and z and moves the atoms along (1, 0, 0). The tests place it only between 31.8 and 34.3 GPa. Beyond that the crystal would leave this path. It may fail there, or turn into a less symmetric form that carries more, which wasn't followed.", "r2SCAN": 34.6, "PBEsol": 33.4, "RPBE": 26.4, "HSE06": 33.6}, {"member": "biaxial tension in (1 1 -2 0)", "note": "In r²SCAN the path becomes unstable at very roughly 8.1% strain and 30.2 GPa, which is 90% of its highest stress, by a long elastic wave that runs along about (0, 0, 1) in x, y and z and moves the atoms along (-0.7, 0.7, 0), or else by a phonon at Γ, which is imaginary in the same test. The tests place it only between 30.0 and 32.9 GPa. Beyond that the crystal would leave this path. It may fail there, or turn into a less symmetric form that carries more, which wasn't followed.", "r2SCAN": 33.7, "PBEsol": 31.7, "RPBE": 26.8, "HSE06": 33.0}, {"member": "hydrostatic tension", "note": "In r²SCAN the path becomes unstable at about 9.2% strain and 40.0 GPa, which is 93% of its highest stress, by a long elastic wave that runs along about (1, 0, 0) in x, y and z and moves the atoms along (0, 0.2, -1), or else by a phonon at Γ, which is imaginary in the same test. Beyond that the crystal would leave this path. It may fail there, or turn into a less symmetric form that carries more, which wasn't followed.", "r2SCAN": 42.9, "PBEsol": 39.7, "RPBE": 35.1, "HSE06": 42.6}], "agreement": {"margin": 0.2, "all methods": {"on_each_member's_sign": {"agree": 21, "disagree": 0}, "on_each_pair's_order": {"agree": 205, "disagree": 4, "too_close_to_tell": 1}}, "PBEsol against r2SCAN": {"on_each_member's_sign": {"agree": 21, "disagree": 0}, "on_each_pair's_order": {"agree": 207, "disagree": 1, "too_close_to_tell": 2}, "mean_difference": -2.91, "mean_absolute_difference_as_percent_of_the_mean_size": 6.6, "mean_absolute_difference_in_changes_between_members_as_percent_of_their_mean_size": 11.0}, "RPBE against r2SCAN": {"on_each_member's_sign": {"agree": 21, "disagree": 0}, "on_each_pair's_order": {"agree": 206, "disagree": 1, "too_close_to_tell": 3}, "mean_difference": -9.39, "mean_absolute_difference_as_percent_of_the_mean_size": 21.3, "mean_absolute_difference_in_changes_between_members_as_percent_of_their_mean_size": 17.9}, "HSE06 against r2SCAN": {"on_each_member's_sign": {"agree": 21, "disagree": 0}, "on_each_pair's_order": {"agree": 208, "disagree": 0, "too_close_to_tell": 2}, "mean_difference": -1.0, "mean_absolute_difference_as_percent_of_the_mean_size": 2.3, "mean_absolute_difference_in_changes_between_members_as_percent_of_their_mean_size": 2.4}}}, {"quantity": "the strain at the peak, in per cent", "methods_and_checks": [{"for": ["tension along [0 0 0 1]", "tension along [1 0 -1 -1]", "tension along [1 0 -1 0]", "tension along [1 0 -1 1]", "tension along [2 -1 -1 0]", "tension along [2 -1 -1 3]"], "about": "The ideal strength is the first peak of the true stress against the engineering strain, along a path that keeps the cell's periodicity and the symmetry that the load leaves. It is an upper bound for a crystal with no defects, and real ones usually fail far below it. Each functional followed its own path in VASP 6.6.1 (a patched build), but any value of HSE06's is an estimate from a single point. On the cases calculated so far, the main method missed its check against published measurements, most of them taken from abstracts or at second hand: the limit in tension should be at least the strength of the best whiskers, nanowires and sheets, and was 2.4 times that at the median of 31 axes. But it was over 10% below in 5, mostly fcc metals along [1 1 0], whose measurements are themselves doubtful. Over all, the order was right in 84% of the pairs whose measurements differ by over 30%."}, {"for": ["compression along [0 0 0 1]", "compression along [1 0 -1 0]", "compression along [2 -1 -1 0]", "uniaxial strain normal to (0 0 0 1)", "uniaxial strain normal to (1 0 -1 0)", "uniaxial strain normal to (1 1 -2 0)", "biaxial tension in (0 0 0 1)", "biaxial tension in (1 0 -1 0)", "biaxial tension in (1 1 -2 0)", "hydrostatic tension"], "about": "The ideal strength is the first peak of the true stress against the engineering strain, along a path that keeps the cell's periodicity and the symmetry that the load leaves. It is an upper bound for a crystal with no defects, and real ones usually fail far below it. Each functional followed its own path in VASP 6.6.1 (a patched build), but any value of HSE06's is an estimate from a single point. Values of this sort haven't been checked against measurements."}, {"for": ["shear on (0 0 0 1) along [-1 1 0 0]", "shear on (0 0 0 1) along [1 -1 0 0]", "shear on (0 0 0 1) along [2 -1 -1 0]", "shear on (0 1 -1 2) along [0 -1 1 1]", "shear on (0 1 -1 2) along [0 1 -1 -1]", "shear on (1 1 -2 0) along [1 -1 0 0]"], "about": "The ideal strength is the first peak of the true stress against the engineering strain, along a path that keeps the cell's periodicity and the symmetry that the load leaves. It is an upper bound for a crystal with no defects, and real ones usually fail far below it. Each functional followed its own path in VASP 6.6.1 (a patched build), but any value of HSE06's is an estimate from a single point. On the cases calculated so far, the main method missed its check against published measurements, most of them taken from abstracts or at second hand: a crystal's lowest limit in shear differed from the stress at an indenter's first pop-in by 38% (1.9 GPa) at the median of 22 crystals, and was the higher in 12, and the order was right in 83% of the pairs whose measurements differ by over 30%."}], "members": [{"member": "tension along [0 0 0 1]", "note": "In r²SCAN the path becomes unstable at about 13.9% strain and 56.9 GPa, which is 85% of its highest stress, by a long elastic wave that runs along about (0.5, 0.9, 0) in x, y and z and moves the atoms along (-0.3, 0.2, 1). Beyond that the crystal would leave this path. It may fail there, or turn into a less symmetric form that carries more, which wasn't followed.", "r2SCAN": 20.0, "PBEsol": 20.0, "RPBE": 17.5}, {"member": "tension along [1 0 -1 -1]", "r2SCAN": 10.0, "PBEsol": 10.0, "RPBE": 8.8}, {"member": "tension along [1 0 -1 0]", "r2SCAN": 10.8, "PBEsol": 11.5, "RPBE": 10.0}, {"member": "tension along [1 0 -1 1]", "r2SCAN": 13.9, "PBEsol": 15.0, "RPBE": 12.5}, {"member": "tension along [2 -1 -1 0]", "note": "In r²SCAN the path becomes unstable at about 13.0% strain and 40.0 GPa, which is 95% of its highest stress, by a soft phonon at Γ. Beyond that the crystal would leave this path. It may fail there, or turn into a less symmetric form that carries more, which wasn't followed.", "r2SCAN": 17.5, "PBEsol": 15.0, "RPBE": 15.0}, {"member": "tension along [2 -1 -1 3]", "r2SCAN": 10.0, "PBEsol": 10.0, "RPBE": 8.6}, {"member": "compression along [0 0 0 1]", "note": "In r²SCAN the path becomes unstable at very roughly 22.9% strain and 113.7 GPa, which is 71% of its highest stress, by a long elastic wave that runs along about (0, 0.6, 0.8) in x, y and z and moves the atoms along (1, 0, 0). The tests place it only between 108.7 and 119.4 GPa. Beyond that the crystal would leave this path. It may fail there, or turn into a less symmetric form that carries more, which wasn't followed. In r²SCAN there is no peak. The stress hadn't clearly fallen at a strain of 30.0%, where the path was ended. Its highest was 159.4 GPa. In PBEsol there is no peak. The stress hadn't clearly fallen at a strain of 30.0%, where the path was ended. Its highest was 143.7 GPa. In RPBE there is no peak. The stress hadn't clearly fallen at a strain of 30.0%, where the path was ended. Its highest was 138.1 GPa."}, {"member": "compression along [1 0 -1 0]", "note": "In r²SCAN the path becomes unstable at about 18.5% strain and 122.8 GPa, which is 62% of its highest stress, by a long elastic wave that runs along about (0, 0.2, 1) in x, y and z and moves the atoms along (1, 0, 0). Beyond that the crystal would leave this path. It may fail there, or turn into a less symmetric form that carries more, which wasn't followed.", "r2SCAN": 25.5, "PBEsol": 25.0, "RPBE": 24.5}, {"member": "compression along [2 -1 -1 0]", "r2SCAN": 12.0, "PBEsol": 13.0, "RPBE": 11.0}, {"member": "shear on (0 0 0 1) along [-1 1 0 0]", "note": "In r²SCAN the path becomes unstable at about 19.5% strain and 22.8 GPa, which is 98% of its highest stress, by a soft phonon at Γ. Beyond that the crystal would leave this path. It may fail there, or turn into a less symmetric form that carries more, which wasn't followed.", "r2SCAN": 21.0, "PBEsol": 22.5, "RPBE": 21.0}, {"member": "shear on (0 0 0 1) along [1 -1 0 0]", "r2SCAN": 17.5, "PBEsol": 18.8, "RPBE": 16.3}, {"member": "shear on (0 0 0 1) along [2 -1 -1 0]", "r2SCAN": 17.5, "PBEsol": 18.6, "RPBE": 16.1}, {"member": "shear on (0 1 -1 2) along [0 -1 1 1]", "r2SCAN": 18.4, "PBEsol": 18.8, "RPBE": 15.8}, {"member": "shear on (0 1 -1 2) along [0 1 -1 -1]", "r2SCAN": 24.5, "PBEsol": 25.8, "RPBE": 24.5}, {"member": "shear on (1 1 -2 0) along [1 -1 0 0]", "note": "In r²SCAN the path becomes unstable at about 17.1% strain and 20.4 GPa, which is 99% of its highest stress, by a long elastic wave that runs along about (-0.1, 0.5, 0.9) in x, y and z and moves the atoms along (0.9, 0.4, 0.2). Beyond that the crystal would leave this path. It may fail there, or turn into a less symmetric form that carries more, which wasn't followed.", "r2SCAN": 17.5, "PBEsol": 17.5, "RPBE": 15.7}, {"member": "uniaxial strain normal to (0 0 0 1)", "note": "In r²SCAN the path becomes unstable at about 13.2% strain and 53.4 GPa, which is 84% of its highest stress, by a long elastic wave that runs along about (1, 0, 0) in x, y and z and moves the atoms along (0, 0.3, -1). Beyond that the crystal would leave this path. It may fail there, or turn into a less symmetric form that carries more, which wasn't followed.", "r2SCAN": 18.0, "PBEsol": 19.3, "RPBE": 16.9}, {"member": "uniaxial strain normal to (1 0 -1 0)", "r2SCAN": 13.4, "PBEsol": 13.8, "RPBE": 12.0}, {"member": "uniaxial strain normal to (1 1 -2 0)", "note": "In r²SCAN the path becomes unstable at very roughly 12.2% strain and 40.6 GPa, which is 95% of its highest stress, by a long elastic wave that runs along about (0.8, 0.6, 0) in x, y and z and moves the atoms along (0, 0, 1), or else by a phonon at Γ, which is imaginary in the same test. The tests place it only between 40.4 and 42.7 GPa. Beyond that the crystal would leave this path. It may fail there, or turn into a less symmetric form that carries more, which wasn't followed.", "r2SCAN": 15.0, "PBEsol": 15.0, "RPBE": 15.0}, {"member": "biaxial tension in (0 0 0 1)", "note": "In r²SCAN the path becomes unstable at about 14.8% strain and 53.2 GPa, which is 96% of its highest stress, by a long elastic wave that runs along about (0, -1, 0.3) in x, y and z and moves the atoms along (1, 0, 0). Beyond that the crystal would leave this path. It may fail there, or turn into a less symmetric form that carries more, which wasn't followed.", "r2SCAN": 18.0, "PBEsol": 18.0, "RPBE": 17.0}, {"member": "biaxial tension in (1 0 -1 0)", "note": "In r²SCAN the path becomes unstable at very roughly 8.0% strain and 31.9 GPa, which is 92% of its highest stress, by a long elastic wave that runs along about (0, 0.8, 0.5) in x, y and z and moves the atoms along (1, 0, 0). The tests place it only between 31.8 and 34.3 GPa. Beyond that the crystal would leave this path. It may fail there, or turn into a less symmetric form that carries more, which wasn't followed.", "r2SCAN": 10.0, "PBEsol": 10.5, "RPBE": 9.0}, {"member": "biaxial tension in (1 1 -2 0)", "note": "In r²SCAN the path becomes unstable at very roughly 8.1% strain and 30.2 GPa, which is 90% of its highest stress, by a long elastic wave that runs along about (0, 0, 1) in x, y and z and moves the atoms along (-0.7, 0.7, 0), or else by a phonon at Γ, which is imaginary in the same test. The tests place it only between 30.0 and 32.9 GPa. Beyond that the crystal would leave this path. It may fail there, or turn into a less symmetric form that carries more, which wasn't followed.", "r2SCAN": 12.0, "PBEsol": 12.0, "RPBE": 12.0}, {"member": "hydrostatic tension", "note": "In r²SCAN the path becomes unstable at about 9.2% strain and 40.0 GPa, which is 93% of its highest stress, by a long elastic wave that runs along about (1, 0, 0) in x, y and z and moves the atoms along (0, 0.2, -1), or else by a phonon at Γ, which is imaginary in the same test. Beyond that the crystal would leave this path. It may fail there, or turn into a less symmetric form that carries more, which wasn't followed.", "r2SCAN": 12.0, "PBEsol": 12.0, "RPBE": 10.9}], "agreement": {"margin": 2.0, "all methods": {"on_each_member's_sign": {"agree": 21, "disagree": 0}, "on_each_pair's_order": {"agree": 139, "disagree": 0, "too_close_to_tell": 71}}, "PBEsol against r2SCAN": {"on_each_member's_sign": {"agree": 21, "disagree": 0}, "on_each_pair's_order": {"agree": 147, "disagree": 0, "too_close_to_tell": 63}, "mean_difference": 0.362, "mean_absolute_difference_as_percent_of_the_mean_size": 4.1, "mean_absolute_difference_in_changes_between_members_as_percent_of_their_mean_size": 17.3}, "RPBE against r2SCAN": {"on_each_member's_sign": {"agree": 21, "disagree": 0}, "on_each_pair's_order": {"agree": 143, "disagree": 0, "too_close_to_tell": 67}, "mean_difference": -1.16, "mean_absolute_difference_as_percent_of_the_mean_size": 7.3, "mean_absolute_difference_in_changes_between_members_as_percent_of_their_mean_size": 16.3}}}]}